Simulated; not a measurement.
{"series": "Adsorption of compounds of Al on bare Cu₂O(111)", "what_changes": "the ligands", "about": "These values are gathered from the members' own records, and the series may have further members that aren't given here. A pair of members is compared in the methods that have both. The methods disagree on it if two put it in opposite orders, each by more than any stated margin, and it's otherwise too close to tell if one is within that margin. Signs are counted likewise. A percentage is null where the mean size is within the margin. Agreement between methods doesn't show that they're right.", "quantities": [{"quantity": "adsorption energy, in eV", "methods_and_checks": ["Plane-wave PAW DFT, with one adsorbate in a periodic slab's cell. A learned potential proposed the poses, r²SCAN+rVV10 relaxed the best, and the other functionals took its lowest structure, which they relaxed again on metals and left as it was elsewhere, so another form may be lower in them. Each value is for the lowest structure found in which the adsorbate stays whole, counted from the clean slab and the free adsorbate, and is negative for binding. A member that reacted in every start, or in effect in its lowest structure, is missing. Reactions weren't searched for and no barrier was calculated, so a member with no remark on a lower product may be only metastable too. Members can also differ in their cell, as each one's coverage shows, and unlike surfaces in their slab's thickness and in how fully they're ended."], "members": [{"member": "AlCl3", "note": "0.8 per nm²; Cl bonded to the surface's Cu at 2.21 Å; counted from a metastable form of the clean slab; counted from the monomer, though its vapour can be largely dimers; its class is unchecked against measurements; its own record has a doubt", "r²SCAN+rVV10": -3.43, "rev-vdW-DF2": -3.1, "RPBE-D3": -3.04, "HSE06-D3": -3.93, "ωB97M-V": -3.89}, {"member": "AlMe2Cl", "note": "0.8 per nm²; Cl bonded to the surface's Cu at 2.20 Å; counted from a metastable form of the clean slab; counted from the monomer, though its vapour can be largely dimers; the search also met a lower product of a reaction, at -3.92 eV in r²SCAN+rVV10; its class is unchecked against measurements", "r²SCAN+rVV10": -2.81, "rev-vdW-DF2": -2.51, "RPBE-D3": -2.5, "HSE06-D3": -3.25, "ωB97M-V": -3.3}, {"member": "AlMe3", "note": "0.8 per nm²; C bonded to the surface's Cu at 1.94 Å; counted from another form of the clean slab, 0.12 eV below its first in r²SCAN+rVV10; counted from the monomer, though its vapour can be largely dimers; the search also met a lower product of a reaction, at -4.03 eV in r²SCAN+rVV10; its class is unchecked against measurements", "r²SCAN+rVV10": -2.42, "rev-vdW-DF2": -2.08, "RPBE-D3": -2.35, "HSE06-D3": -2.68, "ωB97M-V": -2.63}, {"member": "AlMe2(OiPr)", "note": "0.8 per nm²; O bonded to the surface's Cu at 1.88 Å; counted from another form of the clean slab, 0.11 eV below its first in r²SCAN+rVV10; counted from the monomer, though its vapour can be largely dimers; the search also met a lower product of a reaction, at -3.72 eV in r²SCAN+rVV10; its class is unchecked against measurements", "r²SCAN+rVV10": -3.07, "rev-vdW-DF2": -2.62, "RPBE-D3": -2.86, "HSE06-D3": -3.38, "ωB97M-V": -3.32}, {"member": "AlEt3", "note": "0.8 per nm²; C bonded to the surface's Cu at 1.97 Å; counted from a metastable form of the clean slab; counted from the monomer, though its vapour can be largely dimers; the search also met a lower product of a reaction, at -4.44 eV in r²SCAN+rVV10; its class is unchecked against measurements; its own record has a doubt", "r²SCAN+rVV10": -2.97, "rev-vdW-DF2": -2.52, "RPBE-D3": -2.91, "HSE06-D3": -3.35, "ωB97M-V": -3.3}], "agreement": {"margin": 0.05, "all methods": {"on_each_member's_sign": {"agree": 5, "disagree": 0}, "on_each_pair's_order": {"agree": 7, "disagree": 0, "too_close_to_tell": 3}}, "rev-vdW-DF2 against r²SCAN+rVV10": {"on_each_member's_sign": {"agree": 5, "disagree": 0}, "on_each_pair's_order": {"agree": 9, "disagree": 0, "too_close_to_tell": 1}, "mean_difference": 0.374, "mean_absolute_difference_as_percent_of_the_mean_size": 12.7, "mean_absolute_difference_in_changes_between_members_as_percent_of_their_mean_size": 18.4}, "RPBE-D3 against r²SCAN+rVV10": {"on_each_member's_sign": {"agree": 5, "disagree": 0}, "on_each_pair's_order": {"agree": 9, "disagree": 0, "too_close_to_tell": 1}, "mean_difference": 0.208, "mean_absolute_difference_as_percent_of_the_mean_size": 7.1, "mean_absolute_difference_in_changes_between_members_as_percent_of_their_mean_size": 39.5}, "HSE06-D3 against r²SCAN+rVV10": {"on_each_member's_sign": {"agree": 5, "disagree": 0}, "on_each_pair's_order": {"agree": 9, "disagree": 0, "too_close_to_tell": 1}, "mean_difference": -0.378, "mean_absolute_difference_as_percent_of_the_mean_size": 12.9, "mean_absolute_difference_in_changes_between_members_as_percent_of_their_mean_size": 26.8}, "ωB97M-V against r²SCAN+rVV10": {"on_each_member's_sign": {"agree": 5, "disagree": 0}, "on_each_pair's_order": {"agree": 7, "disagree": 0, "too_close_to_tell": 3}, "mean_difference": -0.348, "mean_absolute_difference_as_percent_of_the_mean_size": 11.8, "mean_absolute_difference_in_changes_between_members_as_percent_of_their_mean_size": 33.8}}}]}